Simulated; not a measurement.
{"formula": "Bi10O12(SeO4)3", "space_group": "C2", "property": "elastic stiffness", "method": {"name": "r²SCAN, from the stresses under small strains with the atoms relaxed, at 0 K", "program": "dft", "known_error": "In our tests of r²SCAN on semiconductors and insulators without moments, the bulk modulus was typically 6% from the measured one (167 crystals), and the shear modulus 4%, mostly too high (57)."}, "notes": ["The values leave out spin–orbit coupling.", "The remaining notes are on the crystal's structure and ground state.", "With spin–orbit coupling a gap in r²SCAN is usually too narrow, so it needn't be nearer the real one than the gap without."], "caution": "Some of these results are doubtful; see the notes after them.", "structure": {"cell": {"a": 23.791, "b": 5.706, "c": 8.502, "beta": 97}, "sites": [["Bi", "4c", 0.0347, 0, 0.3156], ["Bi", "4c", 0.077, 0.4985, 0.5877], ["Bi", "4c", 0.1463, 0.4959, 0.2398], ["Bi", "4c", 0.1933, 0.9236, 0.5443], ["Bi", "4c", 0.2412, 0.4961, 0.8152], ["Se", "2a", 0, 0.4875, 0], ["Se", "4c", 0.1304, 0.9728, 0.9177], ["O", "2b", 0, 0.2064, 0.5], ["O", "2b", 0, 0.7231, 0.5], ["O", "4c", 0.0201, 0.3278, 0.8553], ["O", "4c", 0.0526, 0.6543, 0.079], ["O", "4c", 0.0798, 0.9031, 0.7759], ["O", "4c", 0.1007, 0.274, 0.3942], ["O", "4c", 0.1077, 0.7578, 0.4154], ["O", "4c", 0.1127, 0.0972, 0.0794], ["O", "4c", 0.1686, 0.7366, 0.9735], ["O", "4c", 0.1739, 0.1518, 0.8371], ["O", "4c", 0.1771, 0.5726, 0.6336], ["O", "4c", 0.2207, 0.7593, 0.3395], ["O", "4c", 0.2235, 0.2758, 0.3129]], "relaxed_in": "r²SCAN", "starting_structure": "a guess, made by putting other elements into another crystal's structure, and relaxing or resizing it with learned potentials"}, "values": {"bulk_modulus_GPa": null, "shear_modulus_GPa": null, "young_modulus_GPa": null, "poisson_ratio": null, "elastically_stable": null, "elastic_constants_GPa": null, "density_g_per_cm3": 7.86}, "ground_state": {"method": "r²SCAN", "program": "dft", "energy_above_hull_meV_per_atom": 0, "magnetic_order": "none"}, "notes_on_the_results": {"notes": ["A strain of about 1% moves atoms by up to 0.20 Å, too far for the stresses to be taken as linear in it, so there are no reliable elastic constants. The crystal is very soft along that motion, or unstable. Atoms of the site O10, counting that element's sites in the structure's order, move furthest, one of them roughly along [111], under the strain ε₅ = +1.5%, ε₆ = −1.5% (x along a and y in the plane of a and b).", "A linear fit to the stresses all the same gives, in GPa, C₁₁ = 135, C₁₂ = 49.4, C₁₃ = 51.6, C₂₂ = 111, C₂₃ = 47.0, C₃₃ = 83.9, C₄₄ = 25.5, C₅₅ = 30.2, C₆₆ = 27.3, C₁₅ = 15.7, C₂₅ = −3.5, C₃₅ = 9.6, C₄₆ = 0.0 (atoms relaxed under strains of about 1%, x along a and y in the plane of a and b). Hill's mean of those gives a bulk modulus of 67.2 GPa and a shear modulus of 27.7 GPa. These numbers may be far off, and don't count as results.", "The remaining notes are on the crystal's structure and ground state.", "The ground state's band edges weren't searched for again with spin–orbit coupling, so its gap with that may be too wide.", "Without spin–orbit coupling, a wide gap in r²SCAN of an oxide of Bi is typically within about 10% of the measured edge of absorption."]}, "run_times": {"this_property": ["r²SCAN relaxation in a fixed cell for the elastic constants, 8 runs (37 atoms, 36 k-points): from 2.0 min (8 steps) to 3.8 min (9 steps) on 16 vCPUs (AMD EPYC), summing to 23 min."]}}